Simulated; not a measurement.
{"material": "amorphous Ge₂₆As₁₆Ga₁₂Se₃₄Te₁₂", "family": "chalcogenide glasses", "design": {"Ge": 26, "As": 16, "Sb": 0, "Si": 0, "Ga": 12, "chalcogens": {"Se": 74, "Te": 26}}, "nominal_atomic_percent": {"Ge": 26, "As": 16, "Ga": 12, "Se": 34.04, "Te": 11.96}, "method": "One small cell of this glass, which a learned potential quenched from the melt. r²SCAN-D3 in the DFT code relaxed the atoms without spin, in a cell whose volume the potential had set, and HSE06 was run on the result. A gap lies between a cell's highest filled and lowest empty levels at Γ. The gap without tail states leaves about four orbitals per hundred atoms out of each band. The formation energy is from the elements' crystals, with no correction. The quench is many orders of magnitude faster than any real melt's, and the glass has no hydrogen or pores, so a deposited film may be denser or lighter. This composition may crystallise or unmix when it is really melted. In tests r²SCAN-D3 lowered the potential's resting cells by 20 to 75 meV/atom, so the potential's structures are approximate.", "check_against_measurements": "None of these values has been checked against measurements.", "atoms_in_the_cell": {"As": 13, "Ga": 9, "Ge": 21, "Se": 27, "Te": 9}, "shows_crystalline_order": false, "formation_energy_ev_per_atom": -0.146, "r2scan_gap_ev": 0.715, "r2scan_gap_without_tail_states_ev": 1.338, "hse06_gap_ev": 1.009, "hse06_gap_without_tail_states_ev": 1.703, "relaxation": {"converged": true, "steps": 14, "energy_change_ev": -1.846, "largest_force_left_ev_per_angstrom": 0.059}, "structure_from_the_learned_potential": {"cubic_cell_side_angstrom": 13.051, "positions_angstrom": {"As": [[4.938, 4.294, 1.698], [8.432, 3.12, 7.839], [7.15, 8.735, 2.741], [6.386, 2.671, 2.895], [2.112, 12.772, 12.891], [2.887, 7.695, 7.285], [8.234, 12.731, 1.465], [6.989, 3.602, 9.733], [2.896, 7.146, 2.704], [3.981, 7.346, 0.5], [10.611, 0.126, 0.989], [6.979, 1.622, 0.703], [2.76, 4.641, 2.762]], "Ga": [[7.571, 1.676, 11.201], [4.994, 8.908, 10.065], [3.569, 9.751, 0.296], [5.187, 12.868, 5.306], [10.96, 8.306, 5.098], [1.336, 10.263, 9.469], [3.363, 3.148, 4.788], [2.381, 0.723, 7.77], [10.741, 12.499, 9.79]], "Ge": [[5.018, 3.037, 8.319], [8.671, 3.849, 2.822], [3.716, 10.055, 6.917], [0.691, 7.611, 1.529], [2.736, 3.552, 9.353], [7.324, 11.201, 12.562], [10.317, 6.442, 12.848], [12.674, 9.865, 2.132], [8.209, 0.402, 7.681], [8.186, 5.897, 4.328], [6.439, 7.551, 0.672], [4.786, 0.335, 0.039], [10.942, 7.453, 9.055], [10.765, 2.655, 8.799], [11.86, 2.34, 3.554], [7.508, 8.775, 6.512], [0.401, 5.211, 12.067], [3.745, 2.783, 0.14], [8.909, 5.414, 6.718], [8.905, 11.302, 4.1], [10.898, 9.437, 10.783]], "Se": [[9.457, 7.674, 3.166], [6.055, 6.976, 3.988], [10.29, 8.832, 13.045], [0.982, 7.602, 12.193], [4.449, 10.637, 4.771], [7.62, 0.157, 5.219], [1.941, 1.358, 10.029], [0.044, 9.161, 4.43], [9.825, 2.879, 4.781], [10.599, 2.546, 1.294], [4.262, 6.876, 9.071], [1.681, 11.466, 7.33], [0.958, 8.043, 8.708], [1.935, 11.017, 1.63], [9.727, 10.034, 6.344], [3.321, 10.424, 10.967], [5.37, 11.17, 1.199], [6.878, 8.728, 11.635], [10.052, 1.469, 11.012], [3.549, 4.464, 11.498], [4.844, 0.65, 7.644], [6.046, 12.768, 10.983], [12.625, 11.247, 10.893], [10.824, 0.373, 7.54], [9.086, 10.793, 9.999], [4.006, 1.067, 3.636], [11.13, 5.552, 10.71]], "Te": [[11.476, 6.086, 6.526], [12.134, 5.508, 1.573], [6.049, 10.441, 8.184], [1.276, 2.557, 6.248], [8.2, 7.124, 8.618], [5.314, 4.331, 6.088], [7.904, 5.4, 0.17], [11.393, 12.584, 3.478], [1.374, 1.972, 0.91]]}}, "structure_relaxed_by_dft": {"cubic_cell_side_angstrom": 13.051, "positions_angstrom": {"As": [[5.045, 4.173, 1.691], [8.543, 3.158, 7.949], [7.249, 8.719, 2.85], [6.433, 2.475, 2.942], [1.9, 12.625, 12.731], [2.977, 7.722, 7.161], [8.305, 12.737, 1.48], [6.913, 3.755, 9.652], [2.91, 7.108, 2.671], [3.989, 7.28, 0.449], [10.588, 0.517, 1.238], [6.952, 1.505, 0.733], [2.782, 4.599, 2.592]], "Ga": [[7.492, 1.854, 11.18], [5.071, 8.764, 10.082], [3.564, 9.714, 0.315], [5.042, 13.019, 5.297], [11.032, 8.511, 5.182], [1.323, 10.114, 9.549], [3.174, 3.193, 4.663], [2.247, 0.798, 7.795], [10.672, 12.504, 9.772]], "Ge": [[4.819, 3.142, 8.301], [8.698, 3.553, 3.185], [3.806, 10.101, 6.959], [0.74, 7.718, 1.384], [2.54, 3.736, 9.56], [7.45, 11.207, 12.459], [10.245, 6.448, 13.009], [12.632, 9.882, 2.04], [8.197, 0.602, 7.699], [8.274, 5.788, 4.268], [6.447, 7.561, 0.721], [4.643, 0.235, 13.045], [11.047, 7.368, 8.988], [10.903, 2.67, 8.938], [12.174, 2.442, 3.857], [7.555, 8.866, 6.473], [0.374, 5.258, 11.878], [3.729, 2.616, 0.291], [9.106, 5.265, 6.594], [8.969, 11.493, 4.217], [10.704, 9.282, 10.716]], "Se": [[9.483, 7.7, 3.249], [6.121, 6.862, 3.972], [10.269, 8.82, 0.007], [1.089, 7.598, 12.023], [4.408, 10.709, 4.795], [7.561, 0.283, 5.284], [1.687, 1.451, 9.989], [0.094, 9.181, 4.388], [10.038, 2.832, 5.064], [10.256, 2.922, 1.405], [4.603, 6.899, 8.668], [1.768, 11.404, 7.487], [0.964, 7.99, 8.528], [1.92, 11.024, 1.595], [9.771, 10.189, 6.432], [3.392, 10.334, 10.911], [5.33, 11.2, 1.145], [6.926, 8.408, 11.542], [10.034, 1.469, 11.043], [4.127, 3.999, 11.48], [4.696, 0.685, 7.662], [6.042, 12.893, 11.007], [12.478, 11.065, 10.842], [10.798, 0.413, 7.568], [8.981, 10.867, 10.045], [3.713, 1.032, 3.648], [10.95, 5.595, 10.823]], "Te": [[11.563, 6.106, 6.045], [12.293, 5.516, 1.511], [6.092, 10.48, 8.27], [1.068, 2.581, 6.195], [8.288, 7.073, 8.444], [5.251, 4.204, 5.916], [7.855, 5.348, 0.492], [11.465, 12.776, 3.661], [1.202, 1.793, 0.728]]}}, "run_times": ["a learned potential's quench at 0.5 K/ps in LAMMPS, 4 melts to a run, 4 runs (400 to 401 atoms): 5,470 to 8,622 s each on 4 vCPUs (AMD EPYC).", "a learned potential's quench of 6 small cells in LAMMPS (80 atoms): 282 s on 4 vCPUs (AMD EPYC).", "r²SCAN-D3 relaxation, 6 runs (78 to 80 atoms): 81 to 247 s each on 16 vCPUs (AMD EPYC, Intel Xeon).", "r²SCAN-D3 single point, 6 runs (78 to 80 atoms): 9 to 32 s each on 16 vCPUs (AMD EPYC, Intel Xeon).", "HSE06 single point, 6 runs (78 to 80 atoms): 25 to 83 s each on 16 vCPUs (AMD EPYC)."]}